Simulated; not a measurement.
{"series": "Adsorption of light diatomic gases on bare β-Si₃N₄(0001)", "what_changes": "the molecule", "about": "These values are gathered from the members' own records, and the series may have further members that aren't given here. A pair of members is compared in the methods that have both. The methods disagree on it if two put it in opposite orders, each by more than any stated margin, and it's otherwise too close to tell if one is within that margin. Signs are counted likewise. A percentage is null where the mean size is within the margin. Agreement between methods doesn't show that they're right.", "quantities": [{"quantity": "adsorption energy, in eV", "methods_and_checks": ["Plane-wave PAW DFT, with one adsorbate in a periodic slab's cell. A learned potential proposed the poses, r²SCAN+rVV10 relaxed the best, and the other functionals took its lowest structure, which they relaxed again on metals and left as it was elsewhere, so another form may be lower in them. Each value is for the lowest structure found in which the adsorbate stays whole, counted from the clean slab and the free adsorbate, and is negative for binding. A member that reacted in every start, or in effect in its lowest structure, is missing. Reactions weren't searched for and no barrier was calculated, so a member with no remark on a lower product may be only metastable too. Members can also differ in their cell, as each one's coverage shows, and unlike surfaces in their slab's thickness and in how fully they're ended."], "members": [{"member": "N2", "note": "0.7 per nm²; N bonded to the surface's Si at 2.00 Å; counted from a metastable form of the clean slab; its class is unchecked against measurements", "r²SCAN+rVV10": -0.62, "rev-vdW-DF2": -0.51, "RPBE-D3": -0.42, "HSE06-D3": -0.59, "ωB97M-V": -0.54}, {"member": "CO", "note": "0.7 per nm²; C bonded to the surface's N at 1.33 Å; counted from a metastable form of the clean slab; its class is unchecked against measurements", "r²SCAN+rVV10": -2.0, "rev-vdW-DF2": -1.91, "RPBE-D3": -1.56, "HSE06-D3": -1.98, "ωB97M-V": -1.63}, {"member": "NO", "note": "0.7 per nm²; N bonded to the surface's N at 1.27 Å; counted from a metastable form of the clean slab; its class is unchecked against measurements", "r²SCAN+rVV10": -2.19, "rev-vdW-DF2": -2.12, "RPBE-D3": -1.72, "HSE06-D3": -2.02, "ωB97M-V": -1.74}, {"member": "O2", "note": "0.7 per nm²; O bonded to the surface's Si at 1.69 Å; counted from a metastable form of the clean slab; the search also met a lower product of a reaction, at -2.65 eV in r²SCAN+rVV10; its class is unchecked against measurements", "r²SCAN+rVV10": -1.26, "rev-vdW-DF2": -1.41, "RPBE-D3": -0.96, "HSE06-D3": -1.1, "ωB97M-V": -1.24}], "agreement": {"margin": 0.05, "all methods": {"on_each_member's_sign": {"agree": 4, "disagree": 0}, "on_each_pair's_order": {"agree": 5, "disagree": 0, "too_close_to_tell": 1}}, "rev-vdW-DF2 against r²SCAN+rVV10": {"on_each_member's_sign": {"agree": 4, "disagree": 0}, "on_each_pair's_order": {"agree": 6, "disagree": 0}, "mean_difference": 0.03, "mean_absolute_difference_as_percent_of_the_mean_size": 6.9, "mean_absolute_difference_in_changes_between_members_as_percent_of_their_mean_size": 14.7}, "RPBE-D3 against r²SCAN+rVV10": {"on_each_member's_sign": {"agree": 4, "disagree": 0}, "on_each_pair's_order": {"agree": 6, "disagree": 0}, "mean_difference": 0.352, "mean_absolute_difference_as_percent_of_the_mean_size": 23.2, "mean_absolute_difference_in_changes_between_members_as_percent_of_their_mean_size": 17.4}, "HSE06-D3 against r²SCAN+rVV10": {"on_each_member's_sign": {"agree": 4, "disagree": 0}, "on_each_pair's_order": {"agree": 5, "disagree": 0, "too_close_to_tell": 1}, "mean_difference": 0.095, "mean_absolute_difference_as_percent_of_the_mean_size": 6.3, "mean_absolute_difference_in_changes_between_members_as_percent_of_their_mean_size": 10.6}, "ωB97M-V against r²SCAN+rVV10": {"on_each_member's_sign": {"agree": 4, "disagree": 0}, "on_each_pair's_order": {"agree": 6, "disagree": 0}, "mean_difference": 0.23, "mean_absolute_difference_as_percent_of_the_mean_size": 15.2, "mean_absolute_difference_in_changes_between_members_as_percent_of_their_mean_size": 29.0}}}]}